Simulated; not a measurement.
{"formula": "Sn3O4", "space_group": "Pbam", "property": "elastic stiffness", "method": {"name": "r²SCAN, from the stresses under strains of about 1% with the atoms relaxed, at 0 K", "program": "dft", "known_error": "In our tests of r²SCAN on semiconductors and insulators without moments, the bulk modulus was typically 6% from the measured one (167 crystals), and the shear modulus 4%, mostly too high (57)."}, "notes": ["The constants are the independent ones, in Voigt's notation, with x along a and y in the plane of a and b.", "The first three moduli are a polycrystal's, as Hill's means of Reuss's and Voigt's bounds, and they give the sound speeds and the Debye temperature. The hydrostatic bulk modulus is a single crystal's, in the limit of zero pressure. The minimum conductivity is Cahill's estimate of what vibrations alone would carry in the same solid fully disordered, at high temperature, and isn't the crystal's.", "An elastically stable crystal can still have unstable vibrations.", "The values leave out spin–orbit coupling.", "The remaining notes are on the crystal's structure and ground state.", "The gap in r²SCAN is typically 20 to 30% too narrow, by our tests."], "caution": "Some of these results are doubtful; see the notes after them.", "structure": {"cell": {"a": 7.695, "b": 9.302, "c": 3.234}, "sites": [["Sn", "2a", 0, 0, 0], ["Sn", "4h", 0.1054, 0.3164, 0.5], ["O", "4g", 0.1682, 0.1726, 0], ["O", "4h", 0.1219, 0.8959, 0.5]], "relaxed_in": "r²SCAN", "starting_structure": "a guess, made by putting other elements into another crystal's structure, and relaxing or resizing it with learned potentials"}, "values": {"bulk_modulus_GPa": 40.9, "shear_modulus_GPa": 16.9, "young_modulus_GPa": 44.6, "poisson_ratio": 0.32, "elastically_stable": true, "elastic_constants_GPa": {"C11": 33.2, "C12": 57.2, "C13": 26.8, "C22": 115, "C23": 43.5, "C33": 188, "C44": 8.2, "C55": 23.0, "C66": 34.0}, "density_g_per_cm3": 6.03, "hydrostatic_bulk_modulus_GPa": 16.1, "bulk_modulus_bounds_GPa": [16.1, 65.7], "shear_modulus_bounds_GPa": [6.8, 26.9], "universal_anisotropy_index": 18, "bulk_over_shear_modulus": 2.42, "young_moduli_along_x_y_z_GPa": [4.5, 16.0, 166], "linear_compressibilities_along_x_y_z_per_TPa": [107, -45.0, 0.44], "longitudinal_sound_speed_km_per_s": 3.24, "transverse_sound_speed_km_per_s": 1.67, "mean_sound_speed_km_per_s": 1.87, "debye_temperature_K": 219, "minimum_lattice_thermal_conductivity_W_per_m_K": 0.57}, "ground_state": {"method": "r²SCAN", "program": "dft", "energy_above_hull_meV_per_atom": 118, "magnetic_order": "none"}, "notes_on_the_results": {"notes": ["The crystal is so anisotropic that its polycrystal's moduli are only a rough guide.", "The remaining notes are on the crystal's structure and ground state.", "Another structure of this formula, one built by analogy with a form of Pb₃O₄, in space group P4_2/mbc, lies 81 meV per atom below the crystal."]}, "run_times": {"this_property": ["r²SCAN relaxation in a fixed cell for the elastic constants, 7 runs (14 atoms, 84 k-points): from 6 s (1 step) to 18 s (5 steps) on 16 vCPUs (AMD EPYC), summing to 84 s."]}}